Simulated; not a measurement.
{"step": "Ni(dmap)* → Ni(CH3N(CH3)CH2C(CH3)O)* + H*", "abbreviations": {"dmap": "1-dimethylamino-2-propoxide, C5H12NO"}, "face": "NiSi(111)", "method": "r²SCAN+rVV10 single points in two plane-wave PAW programs, our DFT code and VASP 6.6.1 (at 600 eV, mostly on its GW or hard potentials, with real-space projectors and from a rough start in RPBE), on a saddle and the minima on its two sides, as rev-vdW-DF2 made them from a learned potential's path. They share the slab of 90 atoms, the k-mesh and the smearing. Both values are without spin, so that they can be compared. rev-vdW-DF2 found no moment at the saddle, though r²SCAN may have a lower, magnetic state. The minima needn't be the lowest states of the reactants and products, and a star marks what is adsorbed. This tests the programs, and says nothing of the functional's own error.", "bonded": {"before": "Ni to 3 Ni and 3 Si; O to 1 Si", "top": "Ni to 2 Ni and 3 Si; H to 1 Si; O to 1 Si", "after": "Ni to 2 Ni and 3 Si; H to 1 Si; O to 1 Si"}, "top_above_the_minimum_before_it_eV": {"our DFT code": 1.313, "VASP": 1.315, "difference": "0.002 eV, 0.2% of their mean size"}, "top_above_the_minimum_after_it_eV": {"our DFT code": 0.083, "VASP": 0.087, "difference": "0.004 eV, of values near zero"}, "run_times": ["r²SCAN+rVV10 single point on a slab in our DFT code, with a search for lower electronic states, 3 runs (110 atoms): 178 to 876 s each on 16 vCPUs (AMD EPYC, Intel Xeon)."]}